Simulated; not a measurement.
{"formula": "Sc4RhZn3", "space_group": "P4/mmm", "property": "plasma frequency and Fermi velocity", "method": {"name": "r²SCAN", "program": "The DFT code and BoltzTraP2 26.3.1", "known_error": "In our tests on 28 metals, its plasma frequencies missed the measured ones by 13% in the median and were mostly too high, most of all in the magnets Fe and FeSn, at 1.7 and 2.6 times the measured."}, "notes": ["BoltzTraP2 interpolated the bands from 360 irreducible k-points. The sums over the Fermi surface are at 300 K, without spin–orbit coupling. The plasma frequency is Drude's, unscreened. All electrons are taken to have one mean free path λ, which isn't calculated. Correlations that make electrons heavier are left out."], "values": {"plasma_frequency_eV": 4.62, "rms_fermi_velocity_1e5_m_per_s": 4.71, "resistivity_times_mean_free_path_1e-16_ohm_m2": 11.6, "lowest_plasma_frequency_eV": 4.16, "highest_plasma_frequency_eV": 4.84, "resistivity_times_mean_free_path_along_best_axis_1e-16_ohm_m2": 10.8, "resistivity_times_mean_free_path_along_worst_axis_1e-16_ohm_m2": 13.7}, "structure": {"cell": {"a": 3.288, "c": 13.296}, "sites": [["Sc", "2g", 0, 0, 0.1178], ["Sc", "2g", 0, 0, 0.3723], ["Rh", "1c", 0.5, 0.5, 0], ["Zn", "1d", 0.5, 0.5, 0.5], ["Zn", "2h", 0.5, 0.5, 0.2464]], "relaxed_in": "r²SCAN", "starting_structure": "a guess, made by putting other elements into a known structure and scaling its cell"}, "ground_state": {"method": "r²SCAN", "program": "dft", "energy_above_hull_meV_per_atom": 8, "magnetic_order": "none"}, "notes_on_the_results": {"notes": ["The plasma frequency is 4.84 eV in the ab plane and 4.16 along c, with a root mean square of 4.62. On their own k-mesh, these sums have 0.66 states per eV and atom at the Fermi level.", "The resistivity times λ is 10.8 × 10⁻¹⁶ Ω m² in the ab plane and 13.7 along c, with a harmonic mean of 11.6."]}, "run_times": {"this_property": ["r²SCAN single point with band energies, 2 runs (8 atoms, 288 k-points): 18 s (bands at 70 k-points) and 21 s (bands at 156 k-points) on 4 vCPUs (Intel Xeon).", "r²SCAN single point with band energies, 3 runs (8 atoms, 288 k-points): from 5 s (bands at 360 k-points) to 7 s (bands at 320 k-points) on 16 vCPUs (AMD EPYC), summing to 18 s.", "BoltzTraP2, band interpolation and Boltzmann transport, 3 runs (8 atoms, 7 bands): from 7 s (70 irreducible k-points) to 8 s (360 irreducible k-points) on 4 vCPUs (Intel Xeon), summing to 23 s.", "Together these used 8.9 vCPU-minutes."]}}